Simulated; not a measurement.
{"series": "Diffusion of Si in place of Cu, with one Cu vacancy, along grain boundaries of CuAl2 (θ phase)", "what_changes": "the boundary", "about": "These values are gathered from the members' own records, and the series may have further members that aren't given here. A pair of members is compared in the methods that have both. The methods disagree on it if two put it in opposite orders, each by more than any stated margin, and it's otherwise too close to tell if one is within that margin. Signs are counted likewise. A percentage is null where the mean size is within the margin. Agreement between methods doesn't show that they're right.", "quantities": [{"quantity": "migration barrier in the easiest direction, in eV", "methods_and_checks": ["r²SCAN forms and saddles in the DFT code, from a learned potential's search, with the other methods as single points on those structures, scaled to their own lattices. They're at 0 K, with one defect in a small periodic cell. Each migration barrier counts from the lowest state in its own cell, so a boundary that binds the mover can have a higher one than the crystal and still carry more. A migration barrier leaves out the cost of forming the defect. Antisites weren't sought beside a guest, while one of the host's own defects stands for any small group that was found with that atom less or more. Too few measurements could be compared to pass or fail our migration barriers in conducting compounds. The mean error of r²SCAN was 1.56 eV for 3 loosely measured activation energies of guests in films of TiN (205% of their size, with all of ours too high). Such measurements disagree widely, and a film may have open gaps between its grains."], "members": [{"member": "(101)[010] symmetric tilt boundary", "note": "For Si in place of Cu, with one Cu vacancy, at the boundary: its route along [010] passes a form with an atom on another element's site, and such routes weren't sought systematically. At the boundary a lone Cu vacancy's lowest route passes through antisites in r²SCAN. Those weren't sought systematically beside the guest, so the guest's barrier may be too high, and its values don't compare with that vacancy's.", "r²SCAN": 1.38, "PBEsol": 1.52, "RPBE": 1.2}, {"member": "(112)[1-10] symmetric tilt boundary", "note": "For Si in place of Cu, with one Cu vacancy, at the boundary: its route along [11-1] passes a form with an atom on another element's site, and such routes weren't sought systematically. At the boundary a lone Cu vacancy's lowest route passes through antisites in r²SCAN. Those weren't sought systematically beside the guest, so the guest's barrier may be too high, and its values don't compare with that vacancy's.", "r²SCAN": 1.94, "PBEsol": 1.94, "RPBE": 1.61}, {"member": "Σ5 (310)[001] symmetric tilt boundary", "note": "At the boundary its lowest form is Al on Cu and an empty site of Al, which in r²SCAN is 0.67 eV under the lowest listed one with no antisite. For Si in place of Cu, with one Cu vacancy, at the boundary: its lowest form has an atom on another element's site, and might come apart. Such forms weren't sought systematically, so other cells may have one that was missed. In r²SCAN, at the relaxations' settings, it lies 0.07 eV under the lowest relaxed form with none, from which its barriers would be that much lower. The relaxed hops of its routes don't pass that form, so its barriers assume equilibrium between the forms, and leaving it may take more. For Si in place of Cu, with one Cu vacancy, at the boundary: its route along [001] passes a form with an atom on another element's site, and such routes weren't sought systematically. At the boundary a lone Cu vacancy's lowest route passes through antisites in r²SCAN. Those weren't sought systematically beside the guest, so the guest's barrier may be too high, and its values don't compare with that vacancy's.", "r²SCAN": 1.34, "PBEsol": 1.28, "RPBE": 1.06}, {"member": "(211) twin boundary", "note": "For Si in place of Cu, with one Cu vacancy, at the boundary: its route along [01-1] passes a form with an atom on another element's site, and such routes weren't sought systematically. At the boundary a lone Cu vacancy's lowest route passes through antisites in r²SCAN. Those weren't sought systematically beside the guest, so the guest's barrier may be too high, and its values don't compare with that vacancy's.", "r²SCAN": 1.24, "PBEsol": 1.28, "RPBE": 1.05}], "agreement": {"margin": 0.05, "all methods": {"on_each_member's_sign": {"agree": 4, "disagree": 0}, "on_each_pair's_order": {"agree": 4, "disagree": 0, "too_close_to_tell": 2}}, "PBEsol against r²SCAN": {"on_each_member's_sign": {"agree": 4, "disagree": 0}, "on_each_pair's_order": {"agree": 4, "disagree": 0, "too_close_to_tell": 2}, "mean_difference": 0.03, "mean_absolute_difference_as_percent_of_the_mean_size": 4.1, "mean_absolute_difference_in_changes_between_members_as_percent_of_their_mean_size": 29.9}, "RPBE against r²SCAN": {"on_each_member's_sign": {"agree": 4, "disagree": 0}, "on_each_pair's_order": {"agree": 4, "disagree": 0, "too_close_to_tell": 2}, "mean_difference": -0.245, "mean_absolute_difference_as_percent_of_the_mean_size": 16.6, "mean_absolute_difference_in_changes_between_members_as_percent_of_their_mean_size": 25.2}}}, {"quantity": "segregation energy of the lowest state, in eV (negative where it's bound)", "methods_and_checks": ["r²SCAN forms and saddles in the DFT code, from a learned potential's search, with the other methods as single points on those structures, scaled to their own lattices. They're at 0 K, with one defect in a small periodic cell. Each migration barrier counts from the lowest state in its own cell, so a boundary that binds the mover can have a higher one than the crystal and still carry more. A migration barrier leaves out the cost of forming the defect. Antisites weren't sought beside a guest, while one of the host's own defects stands for any small group that was found with that atom less or more. Too few measurements could be compared to pass or fail our migration barriers in conducting compounds. The mean error of r²SCAN was 1.56 eV for 3 loosely measured activation energies of guests in films of TiN (205% of their size, with all of ours too high). Such measurements disagree widely, and a film may have open gaps between its grains. "], "members": [{"member": "(101)[010] symmetric tilt boundary", "note": "For Si in place of Cu, with one Cu vacancy, at the boundary: its route along [010] passes a form with an atom on another element's site, and such routes weren't sought systematically. For Si in place of Cu, with one Cu vacancy, in the perfect crystal: its route in any direction passes a form with an atom on another element's site, and such routes weren't sought systematically. At the boundary a lone Cu vacancy's lowest route passes through antisites in r²SCAN. Those weren't sought systematically beside the guest, so the guest's barrier may be too high, and its values don't compare with that vacancy's.", "r²SCAN": -0.03, "PBEsol": -0.03, "RPBE": -0.02}, {"member": "(112)[1-10] symmetric tilt boundary", "note": "For Si in place of Cu, with one Cu vacancy, at the boundary: its route along [11-1] passes a form with an atom on another element's site, and such routes weren't sought systematically. For Si in place of Cu, with one Cu vacancy, in the perfect crystal: its route in any direction passes a form with an atom on another element's site, and such routes weren't sought systematically. At the boundary a lone Cu vacancy's lowest route passes through antisites in r²SCAN. Those weren't sought systematically beside the guest, so the guest's barrier may be too high, and its values don't compare with that vacancy's.", "r²SCAN": -0.44, "PBEsol": -0.47, "RPBE": -0.34}, {"member": "Σ5 (310)[001] symmetric tilt boundary", "note": "At the boundary its lowest form is Al on Cu and an empty site of Al, which in r²SCAN is 0.67 eV under the lowest listed one with no antisite. For Si in place of Cu, with one Cu vacancy, at the boundary: its lowest form has an atom on another element's site, and might come apart. Such forms weren't sought systematically, so other cells may have one that was missed. In r²SCAN, at the relaxations' settings, it lies 0.07 eV under the lowest relaxed form with none, from which its barriers would be that much lower. The relaxed hops of its routes don't pass that form, so its barriers assume equilibrium between the forms, and leaving it may take more. For Si in place of Cu, with one Cu vacancy, at the boundary: its route along [001] passes a form with an atom on another element's site, and such routes weren't sought systematically. For Si in place of Cu, with one Cu vacancy, in the perfect crystal: its route in any direction passes a form with an atom on another element's site, and such routes weren't sought systematically. At the boundary a lone Cu vacancy's lowest route passes through antisites in r²SCAN. Those weren't sought systematically beside the guest, so the guest's barrier may be too high, and its values don't compare with that vacancy's.", "r²SCAN": -0.5, "PBEsol": -0.5, "RPBE": -0.39}, {"member": "(211) twin boundary", "note": "For Si in place of Cu, with one Cu vacancy, at the boundary: its route along [01-1] passes a form with an atom on another element's site, and such routes weren't sought systematically. For Si in place of Cu, with one Cu vacancy, in the perfect crystal: its route in any direction passes a form with an atom on another element's site, and such routes weren't sought systematically. At the boundary a lone Cu vacancy's lowest route passes through antisites in r²SCAN. Those weren't sought systematically beside the guest, so the guest's barrier may be too high, and its values don't compare with that vacancy's.", "r²SCAN": -0.53, "PBEsol": -0.51, "RPBE": -0.44}], "agreement": {"margin": 0.05, "all methods": {"on_each_member's_sign": {"agree": 3, "disagree": 0, "too_close_to_tell": 1}, "on_each_pair's_order": {"agree": 3, "disagree": 0, "too_close_to_tell": 3}}, "PBEsol against r²SCAN": {"on_each_member's_sign": {"agree": 3, "disagree": 0, "too_close_to_tell": 1}, "on_each_pair's_order": {"agree": 3, "disagree": 0, "too_close_to_tell": 3}, "mean_difference": -0.0025, "mean_absolute_difference_as_percent_of_the_mean_size": 3.3, "mean_absolute_difference_in_changes_between_members_as_percent_of_their_mean_size": 9.6}, "RPBE against r²SCAN": {"on_each_member's_sign": {"agree": 3, "disagree": 0, "too_close_to_tell": 1}, "on_each_pair's_order": {"agree": 4, "disagree": 0, "too_close_to_tell": 2}, "mean_difference": 0.0775, "mean_absolute_difference_as_percent_of_the_mean_size": 20.7, "mean_absolute_difference_in_changes_between_members_as_percent_of_their_mean_size": 19.9}}}, {"quantity": "migration barrier in the easiest direction less the perfect crystal's, in eV", "methods_and_checks": ["r²SCAN forms and saddles in the DFT code, from a learned potential's search, with the other methods as single points on those structures, scaled to their own lattices. They're at 0 K, with one defect in a small periodic cell. Each migration barrier counts from the lowest state in its own cell, so a boundary that binds the mover can have a higher one than the crystal and still carry more. A migration barrier leaves out the cost of forming the defect. Antisites weren't sought beside a guest, while one of the host's own defects stands for any small group that was found with that atom less or more. Too few measurements could be compared to pass or fail our migration barriers in conducting compounds. The mean error of r²SCAN was 1.56 eV for 3 loosely measured activation energies of guests in films of TiN (205% of their size, with all of ours too high). Such measurements disagree widely, and a film may have open gaps between its grains."], "members": [{"member": "(101)[010] symmetric tilt boundary", "note": "For Si in place of Cu, with one Cu vacancy, at the boundary: its route along [010] passes a form with an atom on another element's site, and such routes weren't sought systematically. For Si in place of Cu, with one Cu vacancy, in the perfect crystal: its route in any direction passes a form with an atom on another element's site, and such routes weren't sought systematically. At the boundary a lone Cu vacancy's lowest route passes through antisites in r²SCAN. Those weren't sought systematically beside the guest, so the guest's barrier may be too high, and its values don't compare with that vacancy's.", "r²SCAN": 0.32, "PBEsol": 0.49, "RPBE": 0.31}, {"member": "(112)[1-10] symmetric tilt boundary", "note": "For Si in place of Cu, with one Cu vacancy, at the boundary: its route along [11-1] passes a form with an atom on another element's site, and such routes weren't sought systematically. For Si in place of Cu, with one Cu vacancy, in the perfect crystal: its route in any direction passes a form with an atom on another element's site, and such routes weren't sought systematically. At the boundary a lone Cu vacancy's lowest route passes through antisites in r²SCAN. Those weren't sought systematically beside the guest, so the guest's barrier may be too high, and its values don't compare with that vacancy's.", "r²SCAN": 0.87, "PBEsol": 0.91, "RPBE": 0.72}, {"member": "Σ5 (310)[001] symmetric tilt boundary", "note": "At the boundary its lowest form is Al on Cu and an empty site of Al, which in r²SCAN is 0.67 eV under the lowest listed one with no antisite. For Si in place of Cu, with one Cu vacancy, at the boundary: its lowest form has an atom on another element's site, and might come apart. Such forms weren't sought systematically, so other cells may have one that was missed. In r²SCAN, at the relaxations' settings, it lies 0.07 eV under the lowest relaxed form with none, from which its barriers would be that much lower. The relaxed hops of its routes don't pass that form, so its barriers assume equilibrium between the forms, and leaving it may take more. For Si in place of Cu, with one Cu vacancy, at the boundary: its route along [001] passes a form with an atom on another element's site, and such routes weren't sought systematically. For Si in place of Cu, with one Cu vacancy, in the perfect crystal: its route in any direction passes a form with an atom on another element's site, and such routes weren't sought systematically. At the boundary a lone Cu vacancy's lowest route passes through antisites in r²SCAN. Those weren't sought systematically beside the guest, so the guest's barrier may be too high, and its values don't compare with that vacancy's.", "r²SCAN": 0.28, "PBEsol": 0.25, "RPBE": 0.17}, {"member": "(211) twin boundary", "note": "For Si in place of Cu, with one Cu vacancy, at the boundary: its route along [01-1] passes a form with an atom on another element's site, and such routes weren't sought systematically. For Si in place of Cu, with one Cu vacancy, in the perfect crystal: its route in any direction passes a form with an atom on another element's site, and such routes weren't sought systematically. At the boundary a lone Cu vacancy's lowest route passes through antisites in r²SCAN. Those weren't sought systematically beside the guest, so the guest's barrier may be too high, and its values don't compare with that vacancy's.", "r²SCAN": 0.18, "PBEsol": 0.25, "RPBE": 0.16}], "agreement": {"margin": 0.05, "all methods": {"on_each_member's_sign": {"agree": 4, "disagree": 0}, "on_each_pair's_order": {"agree": 4, "disagree": 0, "too_close_to_tell": 2}}, "PBEsol against r²SCAN": {"on_each_member's_sign": {"agree": 4, "disagree": 0}, "on_each_pair's_order": {"agree": 4, "disagree": 0, "too_close_to_tell": 2}, "mean_difference": 0.0625, "mean_absolute_difference_as_percent_of_the_mean_size": 18.8, "mean_absolute_difference_in_changes_between_members_as_percent_of_their_mean_size": 29.9}, "RPBE against r²SCAN": {"on_each_member's_sign": {"agree": 4, "disagree": 0}, "on_each_pair's_order": {"agree": 4, "disagree": 0, "too_close_to_tell": 2}, "mean_difference": -0.0725, "mean_absolute_difference_as_percent_of_the_mean_size": 17.6, "mean_absolute_difference_in_changes_between_members_as_percent_of_their_mean_size": 24.2}}}, {"quantity": "activation energy of that mover's dilute flux in the easiest direction less the perfect crystal's, in eV (with the segregation energy counted)", "methods_and_checks": ["r²SCAN forms and saddles in the DFT code, from a learned potential's search, with the other methods as single points on those structures, scaled to their own lattices. They're at 0 K, with one defect in a small periodic cell. Each migration barrier counts from the lowest state in its own cell, so a boundary that binds the mover can have a higher one than the crystal and still carry more. A migration barrier leaves out the cost of forming the defect. Antisites weren't sought beside a guest, while one of the host's own defects stands for any small group that was found with that atom less or more. Too few measurements could be compared to pass or fail our migration barriers in conducting compounds. The mean error of r²SCAN was 1.56 eV for 3 loosely measured activation energies of guests in films of TiN (205% of their size, with all of ours too high). Such measurements disagree widely, and a film may have open gaps between its grains. "], "members": [{"member": "(101)[010] symmetric tilt boundary", "note": "For Si in place of Cu, with one Cu vacancy, at the boundary: its route along [010] passes a form with an atom on another element's site, and such routes weren't sought systematically. For Si in place of Cu, with one Cu vacancy, in the perfect crystal: its route in any direction passes a form with an atom on another element's site, and such routes weren't sought systematically. At the boundary a lone Cu vacancy's lowest route passes through antisites in r²SCAN. Those weren't sought systematically beside the guest, so the guest's barrier may be too high, and its values don't compare with that vacancy's.", "r²SCAN": 0.3, "PBEsol": 0.47, "RPBE": 0.29}, {"member": "(112)[1-10] symmetric tilt boundary", "note": "For Si in place of Cu, with one Cu vacancy, at the boundary: its route along [11-1] passes a form with an atom on another element's site, and such routes weren't sought systematically. For Si in place of Cu, with one Cu vacancy, in the perfect crystal: its route in any direction passes a form with an atom on another element's site, and such routes weren't sought systematically. At the boundary a lone Cu vacancy's lowest route passes through antisites in r²SCAN. Those weren't sought systematically beside the guest, so the guest's barrier may be too high, and its values don't compare with that vacancy's.", "r²SCAN": 0.44, "PBEsol": 0.44, "RPBE": 0.38}, {"member": "Σ5 (310)[001] symmetric tilt boundary", "note": "At the boundary its lowest form is Al on Cu and an empty site of Al, which in r²SCAN is 0.67 eV under the lowest listed one with no antisite. For Si in place of Cu, with one Cu vacancy, at the boundary: its lowest form has an atom on another element's site, and might come apart. Such forms weren't sought systematically, so other cells may have one that was missed. In r²SCAN, at the relaxations' settings, it lies 0.07 eV under the lowest relaxed form with none, from which its barriers would be that much lower. The relaxed hops of its routes don't pass that form, so its barriers assume equilibrium between the forms, and leaving it may take more. For Si in place of Cu, with one Cu vacancy, at the boundary: its route along [001] passes a form with an atom on another element's site, and such routes weren't sought systematically. For Si in place of Cu, with one Cu vacancy, in the perfect crystal: its route in any direction passes a form with an atom on another element's site, and such routes weren't sought systematically. At the boundary a lone Cu vacancy's lowest route passes through antisites in r²SCAN. Those weren't sought systematically beside the guest, so the guest's barrier may be too high, and its values don't compare with that vacancy's.", "r²SCAN": -0.22, "PBEsol": -0.24, "RPBE": -0.22}, {"member": "(211) twin boundary", "note": "For Si in place of Cu, with one Cu vacancy, at the boundary: its route along [01-1] passes a form with an atom on another element's site, and such routes weren't sought systematically. For Si in place of Cu, with one Cu vacancy, in the perfect crystal: its route in any direction passes a form with an atom on another element's site, and such routes weren't sought systematically. At the boundary a lone Cu vacancy's lowest route passes through antisites in r²SCAN. Those weren't sought systematically beside the guest, so the guest's barrier may be too high, and its values don't compare with that vacancy's.", "r²SCAN": -0.35, "PBEsol": -0.26, "RPBE": -0.28}], "agreement": {"margin": 0.05, "all methods": {"on_each_member's_sign": {"agree": 4, "disagree": 0}, "on_each_pair's_order": {"agree": 4, "disagree": 0, "too_close_to_tell": 2}}, "PBEsol against r²SCAN": {"on_each_member's_sign": {"agree": 4, "disagree": 0}, "on_each_pair's_order": {"agree": 4, "disagree": 0, "too_close_to_tell": 2}, "mean_difference": 0.06, "mean_absolute_difference_as_percent_of_the_mean_size": 21.4, "mean_absolute_difference_in_changes_between_members_as_percent_of_their_mean_size": 22.8}, "RPBE against r²SCAN": {"on_each_member's_sign": {"agree": 4, "disagree": 0}, "on_each_pair's_order": {"agree": 6, "disagree": 0}, "mean_difference": 0.0, "mean_absolute_difference_as_percent_of_the_mean_size": 10.7, "mean_absolute_difference_in_changes_between_members_as_percent_of_their_mean_size": 13.8}}}]}